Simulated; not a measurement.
{"formula": "Ti3Ir4Al8", "space_group": "Fm-3m", "property": "magnetic ground state among collinear orders", "method": {"name": "r²SCAN", "program": "dft", "known_error": "On metals with no moment on V to Ni or in an f shell in our tests, it told rightly whether a magnet has a net moment or is an antiferromagnet in 4 of 7, gave moments to 7 of 18 that have no magnetic order, and made weak magnets' moments several times too large. Its competing phases and elements may have used any of our builds. Put on one zero, their energies agreed within 0.13 meV per atom in nine of ten, but about one magnetic run in fifty ended in another state."}, "notes": ["The moments are spins alone, and a site's is that within a sphere whose radius is about 0.4 of its atom's shortest bond.", "The values with spin–orbit coupling rest on a further run, with no atom moved and the spins started along c. All the others leave it out."], "caution": "Some of these results are doubtful; see the notes after them.", "structure": {"cell": {"a": 12.123}, "sites": [["Ti", "24e", 0.2092, 0, 0], ["Ir", "4a", 0, 0, 0], ["Ir", "4b", 0.5, 0.5, 0.5], ["Ir", "24d", 0, 0.25, 0.25], ["Al", "32f", 0.157, 0.157, 0.157], ["Al", "32f", 0.3787, 0.3787, 0.3787]], "relaxed_in": "r²SCAN", "starting_structure": "a guess, made by putting other elements into another crystal's structure, and relaxing or resizing it with learned potentials"}, "values": {"magnetic_order": "antiferromagnetic", "kind_of_order_is_decided_in_this_method": true, "net_moment_μB_per_formula_unit": 0.0, "site_moments_μB": {"Ti": [0.3, -0.3, 0.13, -0.13]}, "with_spin_orbit": {"sizes_of_spin_moments_μB": {"Ti": {"from": 0.11, "to": 0.29}}}, "without_it_on_the_same_k_points": {"sizes_of_spin_moments_μB": {"Ti": {"from": 0.19, "to": 0.35}}}, "list_of_orders": [{"order": "spins opposed in 2/3 of the Ti–Ti pairs at 3.59 Å and 2/3 at 6.14 Å", "energy_meV_per_magnetic_atom": -6.8}, {"order": "no moments", "energy_meV_per_magnetic_atom": 0}]}, "ground_state": {"method": "r²SCAN", "program": "dft", "energy_above_hull_meV_per_atom": 0}, "notes_on_the_results": {"notes": ["By their coarse meshes of k-points, the list's energies can be several meV off.", "Spins are parallel out to 5.07 Å, and opposed in all of the Ti–Ti pairs at 6.14 Å and in none at 7.05 Å. The spins form alternating (110) layers, 4.3 Å apart. Only some starts reach its moments, and DFT often gives such a metal moments that the real one lacks, so this one's may not be real.", "This is the lowest state found from 11 collinear starts. The list's distances and energies, per magnetic atom, are from rougher runs with fewer k-points, on the structure relaxed from parallel spins. The order that ends lowest has all at 6.14 Å opposed. With the full k-points, and relaxed only where that promised a gain, this state lies 4.8 meV per magnetic atom below the state without moments. Relaxing this order promised next to no gain, so its structure is the one to which the parallel start relaxed. The atoms that count as magnetic here are 1/3 of the Ti."]}}